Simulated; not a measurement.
{"material": "amorphous Si₆₉Ta₂₅Mg₆ oxide", "family": "silicate, aluminate and oxynitride glasses", "design": {"Al": 0, "Mg": 6, "Sr": 0, "La": 0, "Y": 0, "Sc": 0, "Ta": 25, "Ti": 0, "nitrogen": 0}, "nominal_atomic_percent": {"Si": 22.51, "Ta": 8.16, "Mg": 1.96, "O": 67.37}, "method": "One small cell of this glass, which a learned potential quenched from the melt. r²SCAN in the DFT code relaxed the atoms without spin, in a cell whose volume the potential had set, and HSE06 was run on the result. A gap lies between a cell's highest filled and lowest empty levels at Γ, so tail and defect states count. The formation energy is from the elements' crystals and O₂ and N₂ molecules, with no correction. The quench is many orders of magnitude faster than any real melt's, and the glass has no hydrogen or pores, so a deposited film may be denser or lighter. This composition may crystallise or unmix when it is really melted.", "check_against_measurements": "None of these values has been checked against measurements.", "atoms_in_the_cell": {"Mg": 2, "O": 53, "Si": 18, "Ta": 6}, "shows_crystalline_order": false, "formation_energy_ev_per_atom": -2.931, "r2scan_gap_ev": 4.455, "hse06_gap_ev": 5.621, "relaxation": {"converged": true, "steps": 10, "energy_change_ev": -0.212, "largest_force_left_ev_per_angstrom": 0.022}, "structure_from_the_learned_potential": {"cubic_cell_side_angstrom": 10.638, "positions_angstrom": {"Mg": [[0.002, 5.915, 5.07], [8.318, 6.015, 8.014]], "O": [[1.351, 6.186, 3.431], [6.653, 1.995, 9.968], [2.905, 2.56, 2.172], [7.293, 9.241, 2.513], [5.061, 7.852, 8.968], [6.755, 8.008, 0.232], [10.456, 2.494, 5.938], [1.917, 1.886, 7.258], [0.371, 8.681, 3.201], [9.112, 7.714, 1.316], [0.469, 3.709, 8.262], [5.563, 5.274, 9.437], [1.268, 7.478, 0.622], [10.142, 1.409, 8.437], [4.77, 3.635, 0.691], [5.839, 0.107, 0.935], [1.066, 9.853, 6.989], [5.323, 3.336, 3.134], [2.565, 10.545, 2.395], [7.644, 7.711, 8.337], [3.343, 7.858, 2.814], [10.547, 5.322, 1.18], [4.02, 3.822, 5.989], [0.477, 9.953, 9.614], [6.556, 10.028, 9.167], [1.697, 5.241, 6.488], [9.63, 2.668, 0.131], [9.424, 6.107, 3.508], [7.92, 4.285, 2.07], [0.098, 7.726, 5.681], [3.74, 2.531, 9.112], [7.022, 6.673, 2.524], [6.844, 1.099, 3.074], [3.526, 6.159, 4.876], [4.018, 6.032, 7.433], [0.88, 1.756, 3.531], [10.058, 0.109, 4.882], [0.7, 6.134, 8.985], [9.808, 5.495, 6.879], [4.426, 1.381, 6.909], [8.955, 2.411, 3.861], [8.455, 0.22, 0.124], [2.896, 0.033, 8.73], [7.349, 4.732, 4.465], [2.156, 8.21, 8.801], [4.882, 9.935, 3.331], [6.336, 2.348, 5.463], [0.899, 1.18, 0.933], [2.581, 9.456, 4.737], [3.181, 6.179, 9.94], [5.968, 3.411, 7.736], [3.552, 5.172, 2.429], [8.384, 5.008, 9.657]], "Si": [[7.94, 5.533, 3.213], [10.231, 1.693, 4.528], [2.982, 6.356, 3.359], [0.519, 5.197, 7.685], [4.091, 3.67, 2.152], [1.827, 1.35, 2.261], [4.468, 6.369, 8.954], [5.18, 2.767, 6.489], [0.389, 2.323, 7.437], [3.244, 1.419, 8.015], [3.34, 9.431, 3.295], [1.802, 7.014, 9.803], [3.341, 5.285, 6.203], [7.539, 7.933, 1.617], [1.62, 9.678, 8.482], [6.87, 0.424, 10.36], [6.57, 8.382, 9.279], [6.175, 10.41, 2.492]], "Ta": [[0.124, 7.165, 2.11], [5.381, 3.357, 9.588], [0.692, 9.315, 5.145], [10.173, 0.838, 10.269], [9.124, 4.365, 0.54], [7.04, 2.842, 3.823]]}}, "structure_relaxed_by_dft": {"cubic_cell_side_angstrom": 10.638, "positions_angstrom": {"Mg": [[10.627, 5.974, 5.045], [8.476, 6.216, 8.073]], "O": [[1.336, 6.191, 3.463], [6.692, 2.042, 10.028], [2.836, 2.533, 2.271], [7.292, 9.234, 2.538], [5.055, 7.849, 8.987], [6.812, 8.106, 0.185], [10.444, 2.435, 5.962], [1.941, 1.878, 7.259], [0.391, 8.687, 3.194], [9.138, 7.772, 1.322], [0.467, 3.692, 8.246], [5.558, 5.262, 9.52], [1.26, 7.487, 0.608], [10.187, 1.35, 8.439], [4.622, 3.562, 0.687], [5.865, 0.121, 0.964], [1.09, 9.869, 6.994], [5.298, 3.313, 3.112], [2.564, 10.508, 2.392], [7.612, 7.835, 8.259], [3.332, 7.832, 2.799], [10.566, 5.31, 1.165], [4.012, 3.829, 5.926], [0.564, 9.986, 9.639], [6.48, 10.099, 9.156], [1.725, 5.244, 6.495], [9.683, 2.672, 10.635], [9.419, 6.152, 3.461], [7.981, 4.272, 2.024], [0.048, 7.769, 5.687], [3.775, 2.459, 9.092], [7.032, 6.661, 2.418], [6.813, 1.089, 3.126], [3.544, 6.201, 4.893], [4.062, 5.964, 7.474], [0.861, 1.608, 3.625], [9.944, 0.052, 4.944], [0.7, 6.106, 8.979], [9.839, 5.525, 6.857], [4.434, 1.379, 6.827], [8.937, 2.401, 3.91], [8.46, 0.202, 0.088], [2.985, 10.611, 8.673], [7.332, 4.756, 4.384], [2.148, 8.171, 8.769], [4.87, 9.899, 3.332], [6.365, 2.427, 5.462], [0.826, 1.15, 1.022], [2.558, 9.412, 4.734], [3.178, 6.171, 9.95], [5.88, 3.416, 7.744], [3.511, 5.142, 2.474], [8.46, 5.168, 9.69]], "Si": [[7.946, 5.549, 3.141], [10.171, 1.617, 4.574], [2.961, 6.353, 3.387], [0.543, 5.179, 7.665], [4.023, 3.636, 2.174], [1.79, 1.293, 2.324], [4.484, 6.355, 8.992], [5.157, 2.789, 6.464], [0.404, 2.292, 7.447], [3.286, 1.377, 7.964], [3.328, 9.399, 3.308], [1.793, 6.991, 9.802], [3.363, 5.295, 6.209], [7.549, 7.963, 1.586], [1.667, 9.668, 8.48], [6.859, 0.45, 10.367], [6.551, 8.45, 9.239], [6.172, 10.395, 2.52]], "Ta": [[0.12, 7.194, 2.123], [5.361, 3.348, 9.61], [0.666, 9.341, 5.165], [10.183, 0.829, 10.279], [9.181, 4.361, 0.489], [7.029, 2.855, 3.803]]}}, "run_times": ["a learned potential's quench at 7 K/ps in LAMMPS, 4 melts to a run, 4 runs (398 to 403 atoms): 3,294 to 3,853 s each on 4 vCPUs (AMD EPYC).", "a learned potential's quench of 6 small cells in LAMMPS (79 atoms): 287 s on 4 vCPUs (AMD EPYC).", "r²SCAN relaxation, 6 runs (77 to 81 atoms): 44 to 101 s each on 16 vCPUs (Intel Xeon).", "r²SCAN single point, 6 runs (77 to 81 atoms): 9 to 16 s each on 16 vCPUs (Intel Xeon).", "HSE06 single point, 6 runs (77 to 81 atoms): 20 to 63 s each on 16 vCPUs (AMD EPYC, Intel Xeon)."]}